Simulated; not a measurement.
{"formula": "Zn2Se3O8", "space_group": "C2/c", "property": "effective masses", "method": {"name": "r²SCAN without spin–orbit coupling or phonons, as the bare bands' conductivity masses, averaged over each edge's carriers at 300 K", "program": "The DFT code and BoltzTraP2 26.3.1", "known_error": "We have no test on bands as narrow as its holes', whose masses depend strongly on the functional, and whose real carriers often hop as small polarons, while in our tests the electrons' masses of 12 semiconductors were 8% off HSE06's."}, "notes": ["A carrier's mass is the harmonic mean over directions.", "The distance to the next band is the least at one k-point, among the states within 0.1 eV of the edge.", "Coordinates of k are in the reciprocal axes of the conventional cell.", "The remaining notes are on the crystal's structure and ground state.", "The gap in r²SCAN is typically 20 to 30% too narrow, by our tests."], "caution": "Some of these results are doubtful; see the notes after them.", "structure": {"cell": {"a": 12.922, "b": 5.161, "c": 11.621, "beta": 101.7}, "sites": [["Zn", "8f", 0.2303, 0.176, 0.3526], ["Se", "4e", 0, 0.9059, 0.25], ["Se", "8f", 0.1448, 0.1531, 0.0674], ["O", "8f", 0.0763, 0.1039, 0.3457], ["O", "8f", 0.1091, 0.1157, 0.6403], ["O", "8f", 0.2016, 0.3413, 0.1858], ["O", "8f", 0.2463, 0.4943, 0.4604]], "relaxed_in": "r²SCAN", "starting_structure": "a guess, made by putting other elements into another crystal's structure, and relaxing or resizing it with learned potentials"}, "values": {"electron_mass_mₑ": 1.2, "electron_masses_by_direction_mₑ": {"along [10−1]": 0.47, "along b": 3.2, "at 5° from [101]": 15}, "electron_density_of_states_mass_mₑ": 3.9, "effective_density_of_conduction_states_at_300_K_per_cm3": 1.9e+20, "conduction_bottom_at": "near k = (0, 0.4, 0)", "distance_to_the_next_conduction_band_eV": 0.42, "hole_mass_mₑ": 8.1, "hole_masses_by_direction_mₑ": {"at 6° from [10−1]": 5.1, "along b": 8.9, "along [101]": 15}, "hole_density_of_states_mass_mₑ": 14, "effective_density_of_valence_states_at_300_K_per_cm3": 1.4e+21, "valence_top_at": "zone-boundary point k = (1, 0, 0)", "distance_to_the_next_valence_band_eV": 0.0}, "ground_state": {"method": "r²SCAN", "program": "dft", "energy_above_hull_meV_per_atom": 16, "magnetic_order": "none"}, "notes_on_the_results": {"notes": ["HSE06 puts the valence top near k = (0, 0.5, 0), so the holes' masses may differ from these."]}, "run_times": {"this_property": ["r²SCAN single point with band energies, 6 runs (26 atoms, 30 k-points): from 11 s (bands at 50 k-points) to 49 s (bands at 264 k-points) on 16 vCPUs (AMD EPYC), summing to 3.0 min.", "r²SCAN single point with band energies (26 atoms, 30 k-points, bands at 2 k-points): 18 s on 4 vCPUs (AMD EPYC).", "BoltzTraP2, band interpolation and Boltzmann transport (26 atoms, 10 bands, 636 irreducible k-points): 27 s on 4 vCPUs (AMD EPYC).", "Together these used 52 vCPU-minutes."]}}